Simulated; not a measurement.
{"material": "P6₃/mmc Ti₂GaN(0001) on R-3m Bi₂Te₃(0001)", "family": "metals on semiconductors and insulators", "design": {"substrate": "Bi2Te3", "film": "Ti2GaN", "fit": 1}, "method": "One abrupt interface between two stoichiometric slabs in vacuum, at 0 K, with the film strained to the substrate. Indices are on the axes of each space group's standard setting. Each crystal was relaxed beforehand in r²SCAN+rVV10 in VASP. The learned potential PET-MAD ranked its faces and endings, and with D3 chose the arrangement, and but for magnetic metals and some other magnets set the film's thinning and inner displacements and each slab's far face, which DFT holds as they are. r²SCAN+rVV10 in our DFT code (PAW, 480 eV, dipole correction) relaxed up to 6 Å on each side of the interface, and the same atoms of each slab alone, for up to three pairs of endings. The values are those of the pair with the highest work of separation less the cost of its two cuts, which is the potential's less what the bare slabs gain in DFT. Band edges are those of the unstrained bulk crystals in HSE06, plus any spin–orbit shift, lined up by the atoms' potentials in each slab's middle, and followed to the interface along any field there. The spin–orbit shifts of Bi₂Te₃ are HSE06's own, on that build. They're how far the whole zone's edges move, against the mean potential, when the coupling is turned on.", "check_against_measurements": {"summary": "The barriers were compared with published measurements on 249 pairs, whatever face was measured and with a pair's two barriers related by its measured gap, and were 0.45 eV off for electrons and 0.53 for holes (root mean square), with the largest misses on wide gaps. Their differences between two substrates under one metal beat predicting none, though for electrons only narrowly without the gaps of over 5 eV, but those between two metals on one substrate didn't: they were 0.44 eV off against 0.38, though 70% of those measured at 0.2 eV or more had the right sign. The works were compared with those of 62 pairs, mostly from liquid drops on ceramics or glass and then raised by 28% (the median by which the solid metals' calculated surface energies exceed their liquids' measured surface tensions), and were 0.76 J/m² too high on average, most of all on nitrides, SiC and diamond, and their differences were worse than predicting none (1.04 against 0.54 J/m²). The dipole is unchecked. Where two metals' barriers were calculated to differ by 0.65 eV or more, the measured difference was typically a third of that, so a ranking of metals is the calculation's, and may not hold in real contacts. The 25 electron barriers that were calculated at 0.6 eV or less, with 1.5 eV or more for holes, were 0.5 eV too low on average. About a fifth of the library was added after this comparison: most of its magnets, ordered alloys and semimetals, every crystal of over 24 atoms, and those with Pr, Nd or a noble gas. Eleven electron barriers with those metals, seven of them Cr's, were then 0.77 eV off, or 0.43 without Cr on BN, which was 2.2 eV too low. Three more were stopped unfinished.", "properties": {"electron barrier": {"bar": "missed, with an error in a change of substrate of 0.63 eV, against a bar of 0.40 and 1.31 for predicting no change", "least_change_taken_as_resolved": "0.65 eV"}, "hole barrier": {"bar": "missed, with an error in a change of substrate of 0.80 eV, against a bar of 0.40 and 1.71 for predicting no change", "least_change_taken_as_resolved": "0.8 eV"}}, "failed": {"a barrier's change between two metals on one substrate": "an error of 0.44 eV, against a bar of 0.40 and 0.38 for predicting no change", "work of separation": "an error in a change of 1.04 J/m², against a bar of 0.45 and 0.54 for predicting no change"}}, "known_limit": "Against measurements of liquid metals on crystals with a gap, this method's works of separation did worse than predicting no change. They are those of ideal, clean faces, and can be many times the measured ones, above all on diamond, SiC and nitrides. Our DFT code often warns that a k-mesh, which is shifted off Γ, lacks the crystal's symmetry. For 107 bulk crystals with that warning, the HSE06 gaps were within 0.1 eV of VASP's. Its effect on the slabs is untested.", "warnings": ["Nothing tests how far the two crystals would react in time, or whether this interface could be grown. Other faces, endings or oxygen contents can give very different values."], "caution": "Some of these results are doubtful; see the notes after them.", "substrate": {"formula": "Bi2Te3", "space_group": "R-3m", "lattice_lengths_A": [4.393, 4.393, 31.582], "face": "(0001)", "cells_in_the_ending": 1, "outer_planes_before_relaxing": "Te, Bi at 1.7 Å", "on_the_relaxed_bare_face": "each element's outermost atom lies at a depth of 0.0 Å for Te and 1.7 Å for Bi", "hse06_gap_eV": 0.08, "r2scan_rvv10_gap_without_spin_orbit_coupling_eV": 0.72, "spin_orbit_coupling_included": true, "bare_ionisation_energy_eV": 5.3, "bare_electron_affinity_eV": 5.21}, "film": {"formula": "Ti2GaN", "space_group": "P6_3/mmc", "lattice_lengths_A": [2.993, 2.993, 13.243], "face": "(0001)", "cells_in_the_ending": 1, "outer_planes_before_relaxing": "Ti, N at 1.2 Å, Ti at 2.3 Å", "on_the_relaxed_bare_face": "each element's outermost atom lies at a depth of 0.0 Å for Ti, 1.2 Å for N and 4.5 Å for Ga", "note": "The lattice lengths are the unstrained crystal's, and the bare levels the strained film's.", "bare_work_function_eV": 4.86}, "fit": "9 cells of Ti₂GaN(0001) on 4 of Bi₂Te₃(0001), with [2-1-10] along [1-210], in 66.9 Å² and 132 atoms; the film is strained by −2.1% and −2.1% in the plane and +1.2% along its normal", "values": {"electron_barrier_eV": null, "hole_barrier_eV": null, "work_of_separation_J_per_m2": 2.24, "shortest_distance_across_A": 2.67, "interface_dipole_eV": null}, "standard_errors": {"electron_barrier_eV": null, "hole_barrier_eV": null, "interface_dipole_eV": null}, "definitions": {"electron_barrier_eV": "The substrate's conduction edge less the Fermi level.", "hole_barrier_eV": "The Fermi level less the substrate's valence edge.", "work_of_separation_J_per_m2": "The energy to part the interface into two relaxed slabs, with the film still strained.", "shortest_distance_across_A": "The shortest distance between an atom of the substrate and one of the film.", "interface_dipole_eV": "How far joining raises the film's levels against the substrate's, from where a common vacuum level puts them.", "standard_errors": "Rough allowances for tied endings, a field in a slab, charge in r²SCAN's bands or a semimetal's gap on the k-mesh. They aren't statistical, and leave out the method's own error."}, "search": ["the learned potential PET-MAD, with D3's dispersion, relaxed 32 placings of 2 pairs of endings, and has a work of separation of 2.77 J/m² for this one", "Bi₂Te₃ ends, before relaxing and in one cell of its face, in Te, Bi at 1.7 Å", "Ti₂GaN ends, before relaxing and in one cell of its face, in Ti, N at 1.2 Å, Ti at 2.3 Å"], "other_endings": [], "bonding": "shortest distance across 2.67 Å (Ti–Te, the film's atom first); contacts within 1.17 times their covalent radii and 0.7 Å of both atoms' shortest: Ti–Te 17.9 per nm² at 2.67–2.88 Å, Ti–Bi 4.5 per nm² at 2.94 Å", "structure": {"cell_A": [[8.786, 0.0, 0.0], [-4.393, 7.609, 0.0], [0.0, 0.0, 56.0]], "symbols": "Te Bi Te Bi Te Te Bi Te Bi Te Te Bi Te Bi Te Te Bi Te Bi Te Te Bi Te Bi Te Te Bi Te Bi Te Te Bi Te Bi Te Te Bi Te Bi Te Te Bi Te Bi Te Te Bi Te Bi Te Te Bi Te Bi Te Te Bi Te Bi Te Ga Ti N Ti Ga Ti N Ti Ga Ti N Ti Ga Ti N Ti Ga Ti N Ti Ga Ti N Ti Ga Ti N Ti Ga Ti N Ti Ga Ti N Ti Ga Ti N Ti Ga Ti N Ti Ga Ti N Ti Ga Ti N Ti Ga Ti N Ti Ga Ti N Ti Ga Ti N Ti Ga Ti N Ti Ga Ti N Ti", "substrate_atoms": 60, "positions_from_the_learned_potential_A": [[0.01, 0.0, 6.86], [2.2, 1.27, 8.56], [0.0, 2.54, 10.63], [0.0, 0.0, 12.66], [2.2, 1.27, 14.38], [0.0, 2.54, 17.4], [2.2, 3.8, 19.12], [2.2, 1.27, 21.15], [0.0, 2.54, 23.19], [2.2, 3.8, 24.91], [2.2, 1.27, 27.92], [-0.0, 2.54, 29.64], [4.39, 7.52, 31.77], [2.07, 1.34, 33.47], [-0.01, 2.52, 35.7], [-2.19, 3.81, 6.86], [0.01, 5.08, 8.56], [-2.19, 6.34, 10.63], [-2.2, 3.8, 12.66], [-0.0, 5.07, 14.38], [-2.2, 6.34, 17.4], [-0.0, 7.61, 19.12], [-0.0, 5.07, 21.15], [-2.2, 6.34, 23.19], [-0.0, 7.61, 24.91], [0.0, 5.07, 27.92], [-2.2, 6.34, 29.64], [6.52, 3.85, 31.76], [-0.0, 4.93, 33.48], [-1.71, 6.61, 35.75], [4.4, 0.0, 6.86], [6.6, 1.27, 8.56], [4.4, 2.54, 10.63], [4.39, 0.0, 12.66], [6.59, 1.27, 14.38], [4.39, 2.54, 17.4], [6.59, 3.8, 19.12], [6.59, 1.27, 21.15], [4.39, 2.54, 23.19], [6.59, 3.8, 24.91], [6.59, 1.27, 27.92], [4.39, 2.54, 29.64], [-0.01, 7.6, 31.87], [6.7, 1.34, 33.48], [4.38, 1.98, 35.75], [2.2, 3.81, 6.86], [4.4, 5.08, 8.56], [2.2, 6.34, 10.63], [2.2, 3.8, 12.66], [4.39, 5.07, 14.38], [2.2, 6.34, 17.4], [4.39, 7.61, 19.12], [4.39, 5.07, 21.15], [2.2, 6.34, 23.19], [4.39, 7.61, 24.91], [4.39, 5.07, 27.92], [2.2, 6.34, 29.64], [2.27, 3.85, 31.77], [4.41, 5.06, 35.55], [1.72, 6.62, 35.76], [5.87, 4.21, 49.14], [4.4, 3.37, 46.97], [4.4, 5.06, 45.79], [5.86, 4.22, 44.61], [4.4, 3.37, 42.46], [5.88, 4.2, 40.33], [4.4, 5.06, 39.24], [4.4, 3.42, 38.01], [0.01, 4.21, 49.14], [-1.46, 3.37, 46.97], [-1.46, 5.06, 45.79], [0.01, 4.22, 44.61], [-1.45, 3.37, 42.46], [0.01, 4.21, 40.29], [-1.46, 5.06, 39.13], [-1.47, 3.38, 37.96], [2.94, 4.21, 49.14], [1.47, 3.37, 46.97], [1.47, 5.06, 45.79], [2.94, 4.22, 44.61], [1.48, 3.37, 42.46], [2.91, 4.2, 40.33], [1.47, 5.06, 39.13], [1.48, 3.38, 37.96], [7.33, 1.68, 49.14], [5.87, 0.83, 46.97], [5.87, 2.52, 45.79], [7.33, 1.68, 44.61], [5.87, 0.83, 42.46], [7.33, 1.68, 40.29], [5.86, 2.53, 39.13], [5.86, 0.83, 37.93], [1.47, 1.68, 49.14], [0.01, 0.83, 46.97], [0.01, 2.52, 45.79], [1.47, 1.68, 44.61], [0.01, 0.83, 42.46], [1.47, 1.68, 40.29], [0.01, 2.52, 39.11], [0.01, 0.82, 37.95], [4.4, 1.68, 49.14], [2.94, 0.83, 46.97], [2.94, 2.52, 45.79], [4.4, 1.68, 44.61], [2.94, 0.83, 42.46], [4.4, 1.67, 40.3], [2.94, 2.53, 39.13], [2.93, 0.84, 37.93], [4.4, 6.75, 49.14], [2.94, 5.91, 46.97], [2.94, 7.6, 45.79], [4.4, 6.75, 44.61], [2.94, 5.91, 42.46], [4.4, 6.78, 40.33], [2.93, 7.59, 39.13], [2.98, 5.88, 38.01], [-1.46, 6.75, 49.14], [-2.92, 5.91, 46.97], [-2.92, 7.6, 45.79], [-1.46, 6.75, 44.61], [-2.92, 5.91, 42.46], [-1.45, 6.76, 40.3], [-2.92, 7.59, 39.13], [-2.97, 5.88, 38.01], [1.47, 6.75, 49.14], [0.01, 5.91, 46.97], [0.01, 7.6, 45.79], [1.47, 6.75, 44.61], [0.01, 5.91, 42.46], [1.46, 6.76, 40.29], [0.01, 7.6, 39.09], [0.01, 5.91, 37.93]], "relaxed_positions_A": [[0.01, 0.0, 6.86], [2.2, 1.27, 8.56], [0.0, 2.54, 10.63], [0.0, 0.0, 12.66], [2.2, 1.27, 14.38], [0.0, 2.54, 17.4], [2.2, 3.8, 19.12], [2.2, 1.27, 21.15], [0.0, 2.54, 23.19], [2.2, 3.8, 24.91], [2.2, 1.27, 27.92], [0.0, 2.54, 29.64], [4.38, 7.53, 31.77], [2.0, 1.38, 33.47], [0.0, 2.53, 35.69], [-2.19, 3.81, 6.86], [0.01, 5.08, 8.56], [-2.19, 6.34, 10.63], [-2.2, 3.8, 12.66], [0.0, 5.07, 14.38], [-2.2, 6.34, 17.4], [0.0, 7.61, 19.12], [0.0, 5.07, 21.15], [-2.2, 6.34, 23.19], [0.0, 7.61, 24.91], [0.0, 5.07, 27.92], [-2.2, 6.34, 29.64], [6.53, 3.84, 31.75], [-0.04, 4.95, 33.49], [-1.73, 6.61, 35.75], [4.4, 0.0, 6.86], [6.6, 1.27, 8.56], [4.4, 2.54, 10.63], [4.39, 0.0, 12.66], [6.59, 1.27, 14.38], [4.39, 2.54, 17.4], [6.59, 3.8, 19.12], [6.59, 1.27, 21.15], [4.39, 2.54, 23.19], [6.59, 3.8, 24.91], [6.59, 1.27, 27.92], [4.39, 2.54, 29.64], [0.03, 7.59, 31.77], [6.67, 1.36, 33.49], [4.38, 1.99, 35.75], [2.2, 3.81, 6.86], [4.4, 5.08, 8.56], [2.2, 6.34, 10.63], [2.2, 3.8, 12.66], [4.39, 5.07, 14.38], [2.2, 6.34, 17.4], [4.39, 7.61, 19.12], [4.39, 5.07, 21.15], [2.2, 6.34, 23.19], [4.39, 7.61, 24.91], [4.39, 5.07, 27.92], [2.2, 6.34, 29.64], [2.26, 3.85, 31.77], [4.4, 5.06, 35.6], [1.73, 6.61, 35.75], [5.85, 4.22, 49.19], [4.39, 3.38, 47.01], [4.39, 5.07, 45.84], [5.85, 4.22, 44.66], [4.39, 3.38, 42.51], [5.86, 4.22, 40.34], [4.39, 5.07, 39.21], [4.39, 3.4, 38.02], [-0.0, 4.22, 49.19], [-1.47, 3.38, 47.01], [-1.47, 5.07, 45.84], [-0.01, 4.22, 44.66], [-1.47, 3.38, 42.51], [-0.0, 4.23, 40.32], [-1.46, 5.06, 39.16], [-1.46, 3.37, 37.99], [2.93, 4.22, 49.19], [1.46, 3.38, 47.01], [1.46, 5.07, 45.84], [2.92, 4.22, 44.66], [1.46, 3.38, 42.51], [2.92, 4.22, 40.35], [1.46, 5.06, 39.15], [1.46, 3.38, 37.98], [7.32, 1.68, 49.19], [5.85, 0.84, 47.01], [5.85, 2.53, 45.84], [7.32, 1.69, 44.66], [5.86, 0.84, 42.51], [7.31, 1.68, 40.32], [5.86, 2.53, 39.15], [5.87, 0.85, 37.94], [1.46, 1.68, 49.19], [-0.0, 0.84, 47.01], [-0.0, 2.53, 45.84], [1.46, 1.69, 44.66], [-0.0, 0.84, 42.51], [1.47, 1.68, 40.32], [-0.0, 2.53, 39.16], [-0.0, 0.85, 37.98], [4.39, 1.68, 49.19], [2.93, 0.84, 47.01], [2.92, 2.53, 45.84], [4.39, 1.69, 44.66], [2.93, 0.84, 42.51], [4.39, 1.68, 40.31], [2.92, 2.53, 39.16], [2.91, 0.85, 37.95], [4.39, 6.76, 49.19], [2.93, 5.91, 47.01], [2.92, 7.61, 45.84], [4.39, 6.76, 44.66], [2.93, 5.91, 42.51], [4.39, 6.76, 40.35], [2.93, 7.61, 39.15], [2.95, 5.9, 38.02], [-1.47, 6.76, 49.19], [-2.93, 5.91, 47.01], [-2.93, 7.61, 45.84], [-1.47, 6.76, 44.66], [-2.93, 5.91, 42.51], [-1.46, 6.76, 40.31], [-2.94, 7.61, 39.16], [-2.95, 5.9, 38.02], [1.46, 6.76, 49.19], [-0.0, 5.91, 47.01], [-0.0, 7.61, 45.84], [1.46, 6.76, 44.66], [-0.0, 5.91, 42.51], [1.45, 6.76, 40.3], [-0.0, 7.6, 39.09], [-0.01, 5.9, 37.94]], "largest_force_eV_per_A": 0.025}, "notes_on_the_results": {"warnings": ["Spin–orbit coupling may close or invert Bi₂Te₃'s gap, so its edges may be out by a few tenths of an eV.", "The Fermi level has reached r²SCAN's own conduction band, whose carriers hold it back, so the barriers are less sure. The edges are read just behind the relaxed atoms.", "The joined cell has rearranged, moving an atom of Bi in Bi₂Te₃ by 1.9 Å, and another search could end elsewhere.", "The crystals have begun to react or mix, and the values include that. These atoms have lost at least half of their shortest bonds to their own crystal, and are bonded to the other: 1 Bi of Bi₂Te₃ (from Te to Ti).", "The comparison with measurements had no search of the whole zone, and took every spin–orbit shift from r²SCAN, so it doesn't test how the edges of Bi₂Te₃ are found here."], "why_null": "Values of electron_barrier_eV, hole_barrier_eV and interface_dipole_eV that aren't known to be sound are left out."}, "run_times": ["structure search with the learned potential PET-MAD and D3 (132 atoms): 205 s on 16 vCPUs (AMD EPYC).", "r²SCAN+rVV10 potentials and edges of a bulk crystal in our DFT code (5 atoms): 7 s on 16 vCPUs (AMD EPYC).", "HSE06 band edges of a bulk crystal in our DFT code (5 atoms): 10 s on 16 vCPUs (AMD EPYC).", "r²SCAN+rVV10 relaxation of a slab in our DFT code, 3 runs (60 to 132 atoms): 41 to 251 s each on 16 vCPUs (AMD EPYC, Intel Xeon).", "r²SCAN+rVV10 single point of a slab in our DFT code, 3 runs (60 to 132 atoms): 18 to 407 s each on 16 vCPUs (AMD EPYC).", "HSE06 band edges of Bi₂Te₃, at listed points and over the zone, in our DFT code (5 atoms): 14 s on 16 vCPUs (AMD EPYC).", "HSE06 band edges of Bi₂Te₃ over the zone, without and with spin–orbit coupling, each started from r²SCAN, in our DFT code (5 atoms): 174 s on 16 vCPUs (Intel Xeon)."]}